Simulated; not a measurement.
{"series": "Clusters of 4 atoms on bare α-MoO₃(010)", "what_changes": "the metal", "about": "These values are gathered from the members' own records, and the series may have further members that aren't given here. A pair of members is compared in the methods that have both. The methods disagree on it if two put it in opposite orders, each by more than any stated margin, and it's otherwise too close to tell if one is within that margin. Signs are counted likewise. A percentage is null where the mean size is within the margin. Agreement between methods doesn't show that they're right.", "quantities": [{"quantity": "heaped less flat, for the whole cluster (positive if flat is lower), in eV", "methods_and_checks": ["Slab DFT in our DFT code, on the lowest flat and heaped clusters that a search with learned potentials and DFT found. Each semilocal method relaxed those, and any hybrid's or VASP's values are single points. A positive binding is a gain. One that breaks or much stretches a bond of the slab counts as reacted, and is used only where no other was found, or where most clusters react. A cluster is heaped if an atom sits on top of others, or stands over 1.2 Å above one and clearly further from the slab, so an upright one counts. Any other is called flat, and can be tilted, puckered or even three-dimensional. Either may be a saddle. This method missed our own marks against measurements. In r²SCAN+rVV10, dimers' binding on metals had a median error of 47% (0.09 eV; always guessing the measured median gives 34%), too strong in 6 of 14, with the right sign in 10 of 11 changes over 0.1 eV. Lone atoms' binding, nearly all on metals, had a median error of 26% (0.53 eV; always guessing the measured median gives 15%), too strong in 21 of 26, with the right sign in 48 of 62 changes over 0.1 eV. Whether the flat cluster of six is the lower gave the observed wetting in 50 of 59 pairs, and wrongly said 'wets' in 9 and 'does not wet' in 0, while guessing that metals alone are wetted gets 50. No nitride, silica or passivated face was among these. The search can miss a form's lowest cluster, and the slab, its mesh or a sheet's cell can be too small. A search of twice the effort from another seed, on 25 random pairs whose surface mostly stays intact, ended over 0.1 eV lower for 8 of 129 structures and as much higher for 1 (by at most 1.2 eV, or 11% of that one's binding against free atoms). It found 6 forms that the first hadn't, and missed 3. With a denser mesh (and a metal one layer thicker) or a wider sheet, the binding per atom of 12 clusters of four against free atoms moved by at most 0.09 eV (2%). Heaped less flat moved by at most 0.11 eV (10% of its mean size), but for one case whose new search missed the lowest heap, by 2.0 eV."], "members": [{"member": "Co", "note": "Its flat form's atoms differ in height by 2.3 Å, so that form isn't a level layer. In PBEsol and rev-vdW-DF2 a structure is from another search. Its own record lists doubts.", "r²SCAN+rVV10": 0.32, "PBEsol": 0.28, "rev-vdW-DF2": 0.35, "HSE06+D3(BJ)": -0.05}, {"member": "Cu", "note": "Its own record lists doubts.", "r²SCAN+rVV10": -0.49, "PBEsol": -0.87, "rev-vdW-DF2": -0.94, "HSE06+D3(BJ)": -0.18}, {"member": "Ir", "note": "A reacted structure lies 0.5 eV lower in r²SCAN+rVV10. Its own record lists doubts.", "r²SCAN+rVV10": 0.01, "PBEsol": 0.27, "rev-vdW-DF2": 0.38, "HSE06+D3(BJ)": 0.04}, {"member": "Mo", "note": "Its flat form's atoms differ in height by 2.4 Å, so that form isn't a level layer. Its own record lists doubts.", "r²SCAN+rVV10": -0.85, "PBEsol": -0.82, "rev-vdW-DF2": -0.92, "HSE06+D3(BJ)": -1.1}, {"member": "Rh", "note": "Its heaped form reaches 2.0 Å deeper than the flat one, into the surface or a hollow of it, and so isn't a mound on top. Its own record lists doubts.", "r²SCAN+rVV10": -0.28, "PBEsol": -0.12, "rev-vdW-DF2": 0.08, "HSE06+D3(BJ)": -0.64}, {"member": "Ru", "note": "Its own record lists doubts.", "r²SCAN+rVV10": 0.94, "PBEsol": 1.34, "rev-vdW-DF2": 1.21, "HSE06+D3(BJ)": 0.92}, {"member": "W", "note": "Its flat form's atoms differ in height by 1.1 Å, so that form isn't a level layer. Its heaped form reaches 1.3 Å deeper than the flat one, into the surface or a hollow of it, and so isn't a mound on top. A reacted structure lies 1.3 eV lower in r²SCAN+rVV10. Its own record lists doubts.", "r²SCAN+rVV10": -0.6, "PBEsol": -0.63, "rev-vdW-DF2": -0.34, "HSE06+D3(BJ)": -0.91}], "agreement": {"margin": 0.05, "all methods": {"on_each_member's_sign": {"agree": 4, "disagree": 1, "too_close_to_tell": 2}, "on_each_pair's_order": {"agree": 17, "disagree": 3, "too_close_to_tell": 1}}, "PBEsol against r²SCAN+rVV10": {"on_each_member's_sign": {"agree": 6, "disagree": 0, "too_close_to_tell": 1}, "on_each_pair's_order": {"agree": 18, "disagree": 1, "too_close_to_tell": 2}, "mean_difference": 0.0571, "mean_absolute_difference_as_percent_of_the_mean_size": 37.2, "mean_absolute_difference_in_changes_between_members_as_percent_of_their_mean_size": 40.6}, "rev-vdW-DF2 against r²SCAN+rVV10": {"on_each_member's_sign": {"agree": 5, "disagree": 1, "too_close_to_tell": 1}, "on_each_pair's_order": {"agree": 18, "disagree": 1, "too_close_to_tell": 2}, "mean_difference": 0.11, "mean_absolute_difference_as_percent_of_the_mean_size": 51.9, "mean_absolute_difference_in_changes_between_members_as_percent_of_their_mean_size": 46.2}, "HSE06+D3(BJ) against r²SCAN+rVV10": {"on_each_member's_sign": {"agree": 5, "disagree": 0, "too_close_to_tell": 2}, "on_each_pair's_order": {"agree": 19, "disagree": 2}, "mean_difference": -0.139, "mean_absolute_difference_as_percent_of_the_mean_size": 47.3, "mean_absolute_difference_in_changes_between_members_as_percent_of_their_mean_size": 40.3}}}, {"quantity": "binding per atom, against lone adatoms, in eV", "methods_and_checks": ["Slab DFT in our DFT code, on the lowest flat and heaped clusters that a search with learned potentials and DFT found. Each semilocal method relaxed those, and any hybrid's or VASP's values are single points. A positive binding is a gain. One that breaks or much stretches a bond of the slab counts as reacted, and is used only where no other was found, or where most clusters react. A cluster is heaped if an atom sits on top of others, or stands over 1.2 Å above one and clearly further from the slab, so an upright one counts. Any other is called flat, and can be tilted, puckered or even three-dimensional. Either may be a saddle. This method missed our own marks against measurements. In r²SCAN+rVV10, dimers' binding on metals had a median error of 47% (0.09 eV; always guessing the measured median gives 34%), too strong in 6 of 14, with the right sign in 10 of 11 changes over 0.1 eV. Lone atoms' binding, nearly all on metals, had a median error of 26% (0.53 eV; always guessing the measured median gives 15%), too strong in 21 of 26, with the right sign in 48 of 62 changes over 0.1 eV. Whether the flat cluster of six is the lower gave the observed wetting in 50 of 59 pairs, and wrongly said 'wets' in 9 and 'does not wet' in 0, while guessing that metals alone are wetted gets 50. No nitride, silica or passivated face was among these. The search can miss a form's lowest cluster, and the slab, its mesh or a sheet's cell can be too small. A search of twice the effort from another seed, on 25 random pairs whose surface mostly stays intact, ended over 0.1 eV lower for 8 of 129 structures and as much higher for 1 (by at most 1.2 eV, or 11% of that one's binding against free atoms). It found 6 forms that the first hadn't, and missed 3. With a denser mesh (and a metal one layer thicker) or a wider sheet, the binding per atom of 12 clusters of four against free atoms moved by at most 0.09 eV (2%). Heaped less flat moved by at most 0.11 eV (10% of its mean size), but for one case whose new search missed the lowest heap, by 2.0 eV."], "members": [{"member": "Co", "note": "In r²SCAN+rVV10 the lone adatom has sunk into the surface, while 3 of the 4 atoms of the cluster that the energies use lie over 1.5 Å higher. So its bindings against lone adatoms include the cost of bringing those up, and don't say how atoms bind when they meet on top of the surface. Its flat form's atoms differ in height by 2.3 Å, so that form isn't a level layer. In PBEsol and rev-vdW-DF2 a structure is from another search. Its own record lists doubts.", "r²SCAN+rVV10": -0.55, "PBEsol": -0.47, "rev-vdW-DF2": -0.48, "HSE06+D3(BJ)": -0.62}, {"member": "Cu", "note": "Its own record lists doubts.", "r²SCAN+rVV10": 0.12, "PBEsol": 0.13, "rev-vdW-DF2": 0.07, "HSE06+D3(BJ)": 0.24}, {"member": "Ir", "note": "A reacted structure lies 0.5 eV lower in r²SCAN+rVV10. Its own record lists doubts.", "r²SCAN+rVV10": 0.49, "PBEsol": 0.63, "rev-vdW-DF2": 0.58, "HSE06+D3(BJ)": 0.3}, {"member": "Mo", "note": "Its flat form's atoms differ in height by 2.4 Å, so that form isn't a level layer. Its own record lists doubts.", "r²SCAN+rVV10": 0.15, "PBEsol": 0.36, "rev-vdW-DF2": 0.35, "HSE06+D3(BJ)": 0.2}, {"member": "Rh", "note": "Its heaped form reaches 2.0 Å deeper than the flat one, into the surface or a hollow of it, and so isn't a mound on top. Its own record lists doubts.", "r²SCAN+rVV10": 0.38, "PBEsol": 0.52, "rev-vdW-DF2": 0.44, "HSE06+D3(BJ)": 0.3}, {"member": "Ru", "note": "Its own record lists doubts.", "r²SCAN+rVV10": 0.75, "PBEsol": 0.94, "rev-vdW-DF2": 0.91, "HSE06+D3(BJ)": 0.5}, {"member": "W", "note": "Its flat form's atoms differ in height by 1.1 Å, so that form isn't a level layer. Its heaped form reaches 1.3 Å deeper than the flat one, into the surface or a hollow of it, and so isn't a mound on top. A reacted structure lies 1.3 eV lower in r²SCAN+rVV10. Its own record lists doubts.", "r²SCAN+rVV10": -0.27, "HSE06+D3(BJ)": -0.43}], "agreement": {"margin": 0.04, "all methods": {"on_each_member's_sign": {"agree": 7, "disagree": 0}, "on_each_pair's_order": {"agree": 19, "disagree": 0, "too_close_to_tell": 2}}, "HSE06+D3(BJ) against r²SCAN+rVV10": {"on_each_member's_sign": {"agree": 7, "disagree": 0}, "on_each_pair's_order": {"agree": 19, "disagree": 0, "too_close_to_tell": 2}, "mean_difference": -0.0829, "mean_absolute_difference_as_percent_of_the_mean_size": 33.9, "mean_absolute_difference_in_changes_between_members_as_percent_of_their_mean_size": 29.6}, "PBEsol against r²SCAN+rVV10": {"on_each_member's_sign": {"agree": 6, "disagree": 0}, "on_each_pair's_order": {"agree": 14, "disagree": 0, "too_close_to_tell": 1}, "mean_difference": 0.128, "mean_absolute_difference_as_percent_of_the_mean_size": 31.6, "mean_absolute_difference_in_changes_between_members_as_percent_of_their_mean_size": 17.0}, "rev-vdW-DF2 against r²SCAN+rVV10": {"on_each_member's_sign": {"agree": 6, "disagree": 0}, "on_each_pair's_order": {"agree": 14, "disagree": 0, "too_close_to_tell": 1}, "mean_difference": 0.0883, "mean_absolute_difference_as_percent_of_the_mean_size": 25.8, "mean_absolute_difference_in_changes_between_members_as_percent_of_their_mean_size": 20.0}}}, {"quantity": "energy per atom over the bulk metal, in eV", "methods_and_checks": ["Slab DFT in our DFT code, on the lowest flat and heaped clusters that a search with learned potentials and DFT found. Each semilocal method relaxed those, and any hybrid's or VASP's values are single points. A positive binding is a gain. One that breaks or much stretches a bond of the slab counts as reacted, and is used only where no other was found, or where most clusters react. A cluster is heaped if an atom sits on top of others, or stands over 1.2 Å above one and clearly further from the slab, so an upright one counts. Any other is called flat, and can be tilted, puckered or even three-dimensional. Either may be a saddle. This method missed our own marks against measurements. In r²SCAN+rVV10, dimers' binding on metals had a median error of 47% (0.09 eV; always guessing the measured median gives 34%), too strong in 6 of 14, with the right sign in 10 of 11 changes over 0.1 eV. Lone atoms' binding, nearly all on metals, had a median error of 26% (0.53 eV; always guessing the measured median gives 15%), too strong in 21 of 26, with the right sign in 48 of 62 changes over 0.1 eV. Whether the flat cluster of six is the lower gave the observed wetting in 50 of 59 pairs, and wrongly said 'wets' in 9 and 'does not wet' in 0, while guessing that metals alone are wetted gets 50. No nitride, silica or passivated face was among these. The search can miss a form's lowest cluster, and the slab, its mesh or a sheet's cell can be too small. A search of twice the effort from another seed, on 25 random pairs whose surface mostly stays intact, ended over 0.1 eV lower for 8 of 129 structures and as much higher for 1 (by at most 1.2 eV, or 11% of that one's binding against free atoms). It found 6 forms that the first hadn't, and missed 3. With a denser mesh (and a metal one layer thicker) or a wider sheet, the binding per atom of 12 clusters of four against free atoms moved by at most 0.09 eV (2%). Heaped less flat moved by at most 0.11 eV (10% of its mean size), but for one case whose new search missed the lowest heap, by 2.0 eV."], "members": [{"member": "Co", "note": "Its flat form's atoms differ in height by 2.3 Å, so that form isn't a level layer. In PBEsol and rev-vdW-DF2 a structure is from another search. Its own record lists doubts.", "r²SCAN+rVV10": 0.96, "PBEsol": 1.16, "rev-vdW-DF2": 1.16}, {"member": "Cu", "note": "Its own record lists doubts.", "r²SCAN+rVV10": 0.99, "PBEsol": 0.95, "rev-vdW-DF2": 0.81}, {"member": "Ir", "note": "A reacted structure lies 0.5 eV lower in r²SCAN+rVV10. Its own record lists doubts.", "r²SCAN+rVV10": 2.79, "PBEsol": 2.66, "rev-vdW-DF2": 2.59}, {"member": "Mo", "note": "Its flat form's atoms differ in height by 2.4 Å, so that form isn't a level layer. Its own record lists doubts.", "r²SCAN+rVV10": 1.02, "PBEsol": 0.92, "rev-vdW-DF2": 0.98}, {"member": "Rh", "note": "Its heaped form reaches 2.0 Å deeper than the flat one, into the surface or a hollow of it, and so isn't a mound on top. Its own record lists doubts.", "r²SCAN+rVV10": 1.92, "PBEsol": 1.92, "rev-vdW-DF2": 1.91}, {"member": "Ru", "note": "Its own record lists doubts.", "r²SCAN+rVV10": 2.13, "PBEsol": 2.05, "rev-vdW-DF2": 2.05}, {"member": "W", "note": "Its flat form's atoms differ in height by 1.1 Å, so that form isn't a level layer. Its heaped form reaches 1.3 Å deeper than the flat one, into the surface or a hollow of it, and so isn't a mound on top. A reacted structure lies 1.3 eV lower in r²SCAN+rVV10. Its own record lists doubts.", "r²SCAN+rVV10": 1.47, "PBEsol": 1.31, "rev-vdW-DF2": 1.36}], "agreement": {"margin": 0.04, "all methods": {"on_each_member's_sign": {"agree": 7, "disagree": 0}, "on_each_pair's_order": {"agree": 18, "disagree": 1, "too_close_to_tell": 2}}, "PBEsol against r²SCAN+rVV10": {"on_each_member's_sign": {"agree": 7, "disagree": 0}, "on_each_pair's_order": {"agree": 18, "disagree": 1, "too_close_to_tell": 2}, "mean_difference": -0.0443, "mean_absolute_difference_as_percent_of_the_mean_size": 6.3, "mean_absolute_difference_in_changes_between_members_as_percent_of_their_mean_size": 16.1}, "rev-vdW-DF2 against r²SCAN+rVV10": {"on_each_member's_sign": {"agree": 7, "disagree": 0}, "on_each_pair's_order": {"agree": 18, "disagree": 1, "too_close_to_tell": 2}, "mean_difference": -0.06, "mean_absolute_difference_as_percent_of_the_mean_size": 7.3, "mean_absolute_difference_in_changes_between_members_as_percent_of_their_mean_size": 18.6}}}]}